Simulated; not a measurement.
{"material": "Pnma ZrPtGe(001) on Ibam Ba₂ZnSb₂(110)", "family": "metals on semiconductors and insulators", "design": {"substrate": "Ba2ZnSb2", "film": "ZrPtGe", "fit": 1}, "method": "One abrupt interface between two stoichiometric slabs in vacuum, at 0 K, with the film strained to the substrate. Indices are on the axes of each space group's standard setting. Each crystal was relaxed beforehand in r²SCAN+rVV10 in VASP. The learned potential PET-MAD ranked its faces and endings, and with D3 chose the arrangement, and but for magnetic metals and some other magnets set the film's thinning and inner displacements and each slab's far face, which DFT holds as they are. r²SCAN+rVV10 in our DFT code (PAW, 480 eV, dipole correction) relaxed up to 6 Å on each side of the interface, and the same atoms of each slab alone, for up to three pairs of endings. The values are those of the pair with the highest work of separation less the cost of its two cuts, which is the potential's less what the bare slabs gain in DFT. Band edges are those of the unstrained bulk crystals in HSE06, plus any spin–orbit shift from r²SCAN in VASP, lined up by the atoms' potentials in each slab's middle, and followed to the interface along any field there.", "check_against_measurements": {"summary": "The barriers were compared with published measurements on 249 pairs, whatever face was measured and with a pair's two barriers related by its measured gap, and were 0.45 eV off for electrons and 0.53 for holes (root mean square), with the largest misses on wide gaps. Their differences between two substrates under one metal beat predicting none, though for electrons only narrowly without the gaps of over 5 eV, but those between two metals on one substrate didn't: they were 0.44 eV off against 0.38, though 70% of those measured at 0.2 eV or more had the right sign. The works were compared with those of 62 pairs, mostly from liquid drops on ceramics or glass and then raised by 28% (the median by which the solid metals' calculated surface energies exceed their liquids' measured surface tensions), and were 0.76 J/m² too high on average, most of all on nitrides, SiC and diamond, and their differences were worse than predicting none (1.04 against 0.54 J/m²). The dipole is unchecked. Where two metals' barriers were calculated to differ by 0.65 eV or more, the measured difference was typically a third of that, so a ranking of metals is the calculation's, and may not hold in real contacts. The 25 electron barriers that were calculated at 0.6 eV or less, with 1.5 eV or more for holes, were 0.5 eV too low on average. About a fifth of the library was added after this comparison: most of its magnets, ordered alloys and semimetals, every crystal of over 24 atoms, and those with Pr, Nd or a noble gas. Eleven electron barriers with those metals, seven of them Cr's, were then 0.77 eV off, or 0.43 without Cr on BN, which was 2.2 eV too low. Three more were stopped unfinished.", "properties": {"electron barrier": {"bar": "missed, with an error in a change of substrate of 0.63 eV, against a bar of 0.40 and 1.31 for predicting no change", "least_change_taken_as_resolved": "0.65 eV"}, "hole barrier": {"bar": "missed, with an error in a change of substrate of 0.80 eV, against a bar of 0.40 and 1.71 for predicting no change", "least_change_taken_as_resolved": "0.8 eV"}}, "failed": {"a barrier's change between two metals on one substrate": "an error of 0.44 eV, against a bar of 0.40 and 0.38 for predicting no change", "work of separation": "an error in a change of 1.04 J/m², against a bar of 0.45 and 0.54 for predicting no change"}}, "known_limit": "Against measurements of liquid metals on crystals with a gap, this method's works of separation did worse than predicting no change. They are those of ideal, clean faces, and can be many times the measured ones, above all on diamond, SiC and nitrides. Our DFT code often warns that a k-mesh, which is shifted off Γ, lacks the crystal's symmetry. For 107 bulk crystals with that warning, the HSE06 gaps were within 0.1 eV of VASP's. Its effect on the slabs is untested.", "warnings": ["Nothing tests how far the two crystals would react in time, or whether this interface could be grown. Other faces, endings or oxygen contents can give very different values."], "caution": "Some of these results are doubtful; see the notes after them.", "substrate": {"formula": "Ba2ZnSb2", "space_group": "Ibam", "lattice_lengths_A": [7.205, 14.174, 6.968], "face": "(110)", "cells_in_the_ending": 1, "outer_planes_before_relaxing": "Ba, Sb at 0.8 Å, Ba at 1.8 Å, Sb at 2.2 Å", "on_the_relaxed_bare_face": "each element's outermost atom lies at a depth of 0.0 Å for Ba, 0.5 Å for Sb and 2.6 Å for Zn", "hse06_gap_eV": 0.62, "r2scan_rvv10_gap_without_spin_orbit_coupling_eV": 0.56, "spin_orbit_coupling_included": true, "bare_ionisation_energy_eV": 2.6, "bare_electron_affinity_eV": 1.99}, "film": {"formula": "ZrPtGe", "space_group": "Pnma", "lattice_lengths_A": [6.677, 3.977, 7.685], "face": "(001)", "cells_in_the_ending": 1, "outer_planes_before_relaxing": "Pt, Pt at 1.0 Å, Ge at 1.4 Å, Zr at 1.9 Å", "on_the_relaxed_bare_face": "each element's outermost atom lies at a depth of 0.0 Å for Pt, 0.6 Å for Ge and 1.4 Å for Zr", "note": "The lattice lengths are the unstrained crystal's, and the bare levels the strained film's.", "bare_work_function_eV": 4.7}, "fit": "4 cells of ZrPtGe(001) on 2 of Ba₂ZnSb₂(110), with [100] along [001], in 110.8 Å² and 152 atoms; the film is strained by +4.4% and −0.1% in the plane and −1.4% along its normal", "values": {"electron_barrier_eV": 0.24, "hole_barrier_eV": 0.38, "work_of_separation_J_per_m2": 1.28, "shortest_distance_across_A": 2.68, "interface_dipole_eV": 2.48}, "standard_errors": {}, "definitions": {"electron_barrier_eV": "The substrate's conduction edge less the Fermi level.", "hole_barrier_eV": "The Fermi level less the substrate's valence edge.", "work_of_separation_J_per_m2": "The energy to part the interface into two relaxed slabs, with the film still strained.", "shortest_distance_across_A": "The shortest distance between an atom of the substrate and one of the film.", "interface_dipole_eV": "How far joining raises the film's levels against the substrate's, from where a common vacuum level puts them."}, "search": ["the learned potential PET-MAD, with D3's dispersion, relaxed 48 placings of 3 pairs of endings, and has a work of separation of 1.36 J/m² for this one", "Ba₂ZnSb₂ ends, before relaxing and in one cell of its face, in Ba, Sb at 0.8 Å, Ba at 1.8 Å, Sb at 2.2 Å", "ZrPtGe ends, before relaxing and in one cell of its face, in Pt, Pt at 1.0 Å, Ge at 1.4 Å, Zr at 1.9 Å"], "other_endings": ["in the same DFT with ZrPtGe ending in Pt, Ge at 0.4 Å, Zr at 0.9 Å, Zr at 1.9 Å, which ranks 0.10 J/m² behind: electron barrier 0.27 eV, hole barrier 0.34 eV, dipole +2.22 eV and work of separation 1.21 J/m², with a bare work function of 4.48 eV for ZrPtGe and Pt–Sb nearest across (its joined cell's furthest atom, of Ba, moved 1.56 Å; less sure, for a rearranged joined cell and the start of a reaction or of mixing)", "in the same DFT with ZrPtGe ending in Ge, Zr at 0.5 Å, Zr at 1.5 Å, Ge at 2.0 Å, which ranks 0.65 J/m² behind: electron barrier 0.24 eV, hole barrier 0.37 eV, dipole +1.83 eV and work of separation 0.66 J/m², with a bare work function of 4.06 eV for ZrPtGe and Ge–Sb nearest across (its joined cell's furthest atom, of Ba, moved 0.88 Å)"], "bonding": "shortest distance across 2.68 Å (Pt–Sb, the film's atom first); contacts within 1.17 times their covalent radii and 0.7 Å of both atoms' shortest: Pt–Sb 5.4 per nm² at 2.68–2.83 Å, Zr–Sb 0.9 per nm² at 3.12 Å, Pt–Ba 4.5 per nm² at 3.12–3.46 Å, Ge–Ba 3.6 per nm² at 3.20–3.71 Å, Zr–Ba 1.8 per nm² at 3.59–3.62 Å", "structure": {"cell_A": [[6.968, 0.0, 0.0], [0.0, 15.9, 0.0], [0.0, 0.0, 50.4]], "symbols": "Ba Sb Ba Sb Zn Zn Sb Ba Sb Ba Ba Sb Ba Sb Zn Zn Sb Ba Sb Ba Ba Sb Ba Sb Zn Zn Sb Ba Sb Ba Ba Sb Ba Sb Zn Zn Sb Ba Sb Ba Ba Sb Ba Sb Zn Zn Sb Ba Sb Ba Ba Sb Ba Sb Zn Zn Sb Ba Sb Ba Ba Sb Ba Sb Zn Zn Sb Ba Sb Ba Ba Sb Ba Sb Zn Zn Sb Ba Sb Ba Ge Zr Zr Ge Pt Pt Ge Zr Zr Ge Pt Pt Ge Zr Zr Ge Pt Pt Ge Zr Zr Ge Pt Pt Ge Zr Zr Ge Pt Pt Ge Zr Zr Ge Pt Pt Ge Zr Zr Ge Pt Pt Ge Zr Zr Ge Pt Pt Ge Zr Zr Ge Pt Pt Ge Zr Zr Ge Pt Pt Ge Zr Zr Ge Pt Pt Ge Zr Zr Ge Pt Pt", "substrate_atoms": 80, "positions_from_the_learned_potential_A": [[6.97, 1.15, 7.03], [3.48, 1.13, 7.6], [3.48, 4.51, 8.66], [6.97, 3.84, 9.01], [1.8, 1.83, 9.66], [5.16, 1.83, 9.66], [3.48, 7.71, 10.2], [6.97, 7.02, 10.57], [3.48, 2.56, 11.67], [6.97, 2.6, 12.39], [3.48, 5.77, 13.24], [6.97, 5.8, 14.0], [3.48, 1.28, 15.0], [6.97, 0.65, 15.42], [5.23, 6.53, 16.03], [1.74, 6.53, 16.03], [3.48, 4.46, 16.64], [0.0, 3.83, 17.05], [6.97, 7.25, 18.05], [3.48, 7.29, 18.81], [3.48, 2.51, 19.66], [6.97, 2.54, 20.42], [6.97, 5.96, 21.42], [3.48, 5.33, 21.84], [5.23, 3.26, 22.45], [1.74, 3.26, 22.45], [3.48, 1.2, 23.06], [0.0, 0.57, 23.48], [6.97, 3.99, 24.48], [3.48, 4.02, 25.23], [0.0, 7.19, 26.09], [3.39, 7.28, 26.7], [0.07, 2.59, 27.68], [3.52, 2.01, 27.99], [5.66, 12.99, 28.35], [2.13, 15.87, 29.17], [6.73, 5.7, 29.23], [3.26, 4.47, 30.3], [1.42, 1.63, 31.62], [5.36, 0.43, 30.51], [3.48, 9.1, 7.03], [6.97, 9.08, 7.6], [6.97, 12.46, 8.66], [3.48, 11.79, 9.01], [5.28, 9.78, 9.66], [1.68, 9.78, 9.66], [6.97, 15.66, 10.2], [3.48, 14.97, 10.57], [6.97, 10.51, 11.67], [3.48, 10.55, 12.39], [0.0, 13.72, 13.24], [3.48, 13.75, 14.0], [6.97, 9.23, 15.0], [3.48, 8.6, 15.42], [1.74, 14.48, 16.03], [5.23, 14.48, 16.03], [6.97, 12.41, 16.64], [3.48, 11.78, 17.05], [3.48, 15.2, 18.05], [6.97, 15.24, 18.81], [0.0, 10.46, 19.66], [3.48, 10.49, 20.42], [3.48, 13.91, 21.42], [6.97, 13.28, 21.84], [1.74, 11.21, 22.45], [5.23, 11.21, 22.45], [6.97, 9.15, 23.06], [3.48, 8.52, 23.48], [3.48, 11.94, 24.48], [6.97, 11.97, 25.23], [3.48, 15.14, 26.09], [0.14, 14.96, 27.33], [3.15, 10.56, 28.02], [6.6, 10.38, 28.36], [1.88, 7.2, 28.84], [5.01, 7.71, 28.74], [3.56, 13.55, 29.89], [0.5, 12.74, 31.11], [3.31, 8.05, 30.95], [6.82, 8.46, 31.24], [1.24, 7.98, 43.37], [3.03, 9.96, 42.73], [6.81, 9.96, 41.96], [4.79, 7.97, 41.7], [2.06, 7.97, 40.88], [4.09, 9.96, 40.09], [1.31, 9.96, 39.59], [6.3, 7.97, 39.21], [2.88, 7.97, 38.13], [4.83, 9.98, 37.68], [0.52, 9.97, 37.22], [5.53, 7.97, 36.32], [1.24, 7.96, 35.9], [3.19, 9.96, 35.4], [6.82, 10.05, 34.41], [4.97, 8.06, 33.91], [2.02, 7.93, 33.59], [3.92, 9.97, 32.75], [1.24, 11.95, 43.37], [3.03, 13.94, 42.73], [6.81, 13.94, 41.96], [4.79, 11.95, 41.7], [2.06, 11.95, 40.88], [4.09, 13.94, 40.09], [1.31, 13.94, 39.59], [6.3, 11.95, 39.21], [2.88, 11.95, 38.13], [4.82, 13.94, 37.66], [0.48, 13.99, 37.24], [5.49, 11.94, 36.22], [1.22, 12.0, 35.96], [3.2, 13.91, 35.34], [6.73, 14.0, 34.39], [4.94, 11.94, 33.67], [2.07, 11.87, 33.66], [4.02, 13.86, 32.57], [1.24, 0.03, 43.37], [3.03, 2.01, 42.73], [6.81, 2.01, 41.96], [4.79, 0.02, 41.7], [2.06, 0.02, 40.88], [4.09, 2.01, 40.09], [1.31, 2.01, 39.59], [6.3, 0.02, 39.21], [2.88, 0.02, 38.13], [4.84, 2.02, 37.67], [0.48, 1.99, 37.23], [5.49, 0.03, 36.21], [1.25, 0.04, 35.87], [3.17, 2.04, 35.43], [6.74, 1.96, 34.18], [4.71, 15.86, 33.77], [1.83, 15.61, 33.51], [3.79, 2.01, 32.81], [1.24, 4.0, 43.37], [3.03, 5.99, 42.73], [6.81, 5.99, 41.96], [4.79, 4.0, 41.7], [2.06, 4.0, 40.88], [4.09, 5.99, 40.09], [1.31, 5.99, 39.59], [6.3, 4.0, 39.21], [2.88, 4.0, 38.13], [4.84, 5.96, 37.67], [0.52, 5.96, 37.21], [5.47, 4.0, 36.16], [1.16, 3.95, 35.89], [3.18, 5.91, 35.4], [6.82, 5.95, 34.28], [4.94, 3.99, 33.62], [2.05, 4.09, 33.61], [4.04, 6.1, 32.85]], "relaxed_positions_A": [[6.97, 1.15, 7.03], [3.48, 1.13, 7.6], [3.48, 4.51, 8.66], [6.97, 3.84, 9.01], [1.8, 1.83, 9.66], [5.16, 1.83, 9.66], [3.48, 7.71, 10.2], [6.97, 7.02, 10.57], [3.48, 2.56, 11.67], [6.97, 2.6, 12.39], [3.48, 5.77, 13.24], [6.97, 5.8, 14.0], [3.48, 1.28, 15.0], [6.97, 0.65, 15.42], [5.23, 6.53, 16.03], [1.74, 6.53, 16.03], [3.48, 4.46, 16.64], [0.0, 3.83, 17.05], [6.97, 7.25, 18.05], [3.48, 7.29, 18.81], [3.48, 2.51, 19.66], [6.97, 2.54, 20.42], [6.97, 5.96, 21.42], [3.48, 5.33, 21.84], [5.23, 3.26, 22.45], [1.74, 3.26, 22.45], [3.48, 1.2, 23.06], [0.0, 0.57, 23.48], [6.97, 3.99, 24.48], [3.48, 4.02, 25.23], [0.0, 7.19, 26.09], [3.38, 7.23, 26.7], [0.06, 2.54, 27.67], [3.53, 2.02, 27.95], [5.72, 13.03, 28.31], [2.15, 15.89, 29.18], [6.81, 5.58, 29.32], [3.18, 4.42, 30.32], [1.45, 1.56, 31.58], [5.34, 0.47, 30.5], [3.48, 9.1, 7.03], [6.97, 9.08, 7.6], [6.97, 12.46, 8.66], [3.48, 11.79, 9.01], [5.28, 9.78, 9.66], [1.68, 9.78, 9.66], [6.97, 15.66, 10.2], [3.48, 14.97, 10.57], [6.97, 10.51, 11.67], [3.48, 10.55, 12.39], [0.0, 13.72, 13.24], [3.48, 13.75, 14.0], [6.97, 9.23, 15.0], [3.48, 8.6, 15.42], [1.74, 14.48, 16.03], [5.23, 14.48, 16.03], [6.97, 12.41, 16.64], [3.48, 11.78, 17.05], [3.48, 15.2, 18.05], [6.97, 15.24, 18.81], [0.0, 10.46, 19.66], [3.48, 10.49, 20.42], [3.48, 13.91, 21.42], [6.97, 13.28, 21.84], [1.74, 11.21, 22.45], [5.23, 11.21, 22.45], [6.97, 9.15, 23.06], [3.48, 8.52, 23.48], [3.48, 11.94, 24.48], [6.97, 11.97, 25.23], [3.48, 15.14, 26.09], [0.15, 15.01, 27.27], [3.26, 10.51, 28.13], [6.71, 10.5, 28.32], [1.85, 7.21, 28.85], [4.82, 7.19, 28.86], [3.61, 13.59, 29.83], [0.55, 12.93, 31.05], [3.21, 8.09, 30.98], [6.72, 8.5, 31.1], [1.24, 7.97, 43.34], [3.03, 9.95, 42.71], [6.81, 9.96, 41.94], [4.79, 7.97, 41.68], [2.06, 7.96, 40.85], [4.09, 9.95, 40.07], [1.31, 9.95, 39.57], [6.3, 7.96, 39.18], [2.88, 7.96, 38.1], [4.84, 9.96, 37.65], [0.54, 9.96, 37.19], [5.54, 7.96, 36.27], [1.25, 7.95, 35.88], [3.25, 9.94, 35.35], [6.9, 10.03, 34.37], [5.1, 8.04, 33.82], [1.98, 8.06, 33.53], [3.99, 10.01, 32.75], [1.24, 11.94, 43.34], [3.03, 13.93, 42.71], [6.81, 13.93, 41.94], [4.79, 11.94, 41.68], [2.06, 11.94, 40.85], [4.09, 13.93, 40.07], [1.31, 13.93, 39.57], [6.3, 11.94, 39.18], [2.88, 11.94, 38.1], [4.83, 13.92, 37.63], [0.49, 14.0, 37.2], [5.5, 11.93, 36.17], [1.22, 11.99, 35.91], [3.2, 13.86, 35.3], [6.77, 14.05, 34.38], [5.07, 11.97, 33.61], [2.05, 11.78, 33.6], [3.94, 13.82, 32.57], [1.24, 0.02, 43.34], [3.03, 2.0, 42.71], [6.81, 2.01, 41.94], [4.79, 0.02, 41.68], [2.06, 0.01, 40.85], [4.09, 2.0, 40.07], [1.31, 2.0, 39.57], [6.3, 0.01, 39.18], [2.88, 0.01, 38.1], [4.84, 2.02, 37.65], [0.47, 1.98, 37.19], [5.49, 0.03, 36.21], [1.3, 0.05, 35.85], [3.22, 2.04, 35.4], [6.74, 1.94, 34.18], [4.75, 15.84, 33.74], [1.87, 15.58, 33.49], [3.8, 2.01, 32.79], [1.24, 3.99, 43.34], [3.03, 5.98, 42.71], [6.81, 5.98, 41.94], [4.79, 3.99, 41.68], [2.06, 3.99, 40.85], [4.09, 5.98, 40.07], [1.31, 5.98, 39.57], [6.3, 3.99, 39.18], [2.88, 3.99, 38.1], [4.84, 5.96, 37.64], [0.52, 5.95, 37.17], [5.46, 4.0, 36.13], [1.18, 3.94, 35.86], [3.2, 5.94, 35.36], [6.84, 5.91, 34.26], [4.98, 4.01, 33.54], [2.03, 4.13, 33.57], [3.97, 6.12, 32.81]], "largest_force_eV_per_A": 0.061}, "notes_on_the_results": {"warnings": ["The joined cell has rearranged, moving an atom of Zn in Ba₂ZnSb₂ by 3.0 Å, and another search could end elsewhere.", "The crystals have begun to react or mix, and the values include that. These atoms have lost at least half of their shortest bonds to their own crystal, and are bonded to the other: 1 Sb of Ba₂ZnSb₂ (from Zn to Pt)."]}, "run_times": ["structure search with the learned potential PET-MAD and D3 (152 atoms): 337 s on 16 vCPUs (AMD EPYC).", "r²SCAN+rVV10 potentials and edges of a bulk crystal in our DFT code (10 atoms): 10 s on 16 vCPUs (AMD EPYC).", "HSE06 band edges of a bulk crystal in our DFT code (10 atoms): 20 s on 16 vCPUs (AMD EPYC).", "r²SCAN+rVV10 relaxation of a slab in our DFT code, 7 runs (72 to 152 atoms): 69 to 1,070 s each on 16 vCPUs (AMD EPYC).", "r²SCAN+rVV10 single point of a slab in our DFT code, 3 runs (152 atoms): 215 to 232 s each on 60 vCPUs (AMD EPYC, Intel Xeon).", "r²SCAN+rVV10 single point of a slab in our DFT code, 4 runs (72 to 80 atoms): 41 to 171 s each on 16 vCPUs (AMD EPYC)."]}